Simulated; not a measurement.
{"reaction": "Si(CH3)3(N(CH3)2) + HI → SiI(CH3)2(N(CH3)2) + CH4", "what": "Protolysis in the gas: the I of HI takes the place of CH3 on Si, and that leaves with its H.", "about": "One reaction of two uncharged molecules in the gas. The first is a precursor for atomic layer or chemical vapour deposition, a fragment of one or the product of its earlier exchanges, and the other a co-reactant, etchant, by-product or radical that it may meet. Such reactions run where doses overlap, and are only analogues of those on a surface. The reaction was listed by rule, so the same pair may react faster in another way, and its molecules may never have been made. Each is taken as a monomer, though some, such as BH3 and many of Al's, dimerise. Formulas show which atoms are joined, and no multiple bonds.", "method": {"program": "PySCF 2.15.1, in Gaussian basis sets with density fitting. Elements beyond Kr have scalar-relativistic core potentials, and lighter ones no relativity.", "search": "The learned potential OrbMol-v2 searched each molecule's shapes, conformers and spins. It sought the path from random guesses with the bonds half made, and by drawing the free molecules together, and followed each saddle down on both sides. Isomers of one complex are taken to interconvert freely.", "structures": "The lowest few forms of each molecule and the lowest path's saddles were relaxed in ωB97X-D3(BJ), in def2-TZVP with def2-SVP on C and H. So were that path's intermediates, and the reactants' complex and the deepest one where the potential binds them by over 34 kJ/mol, in one whole spin. That functional also gave the harmonic vibrations (by finite differences), the dipoles, the Mayer bond orders and the Hirshfeld charges, whose free atoms are spherical, spin-restricted Hartree–Fock ones.", "energies": "Single points on those structures in def2-TZVPD, with no counterpoise correction. ωB97M-V is the main method, and each molecule has the spin that is lowest in it. Open shells are unrestricted, and so is a singlet saddle, pair's complex or molecule with a partly filled d shell, where ωB97X-D3(BJ) finds that lower. Those states were tested for stability only in that functional, from which the others start. The d⁰ molecules of Cr, Ru and Os were tested too, unless a doubt says otherwise, but are taken as open shells only where all four functionals prefer that by 8 kJ/mol or more, since exact exchange favours it. Other singlet molecules are restricted and untested. r²SCAN has no exact exchange, and usually puts barriers too low. Spin–orbit coupling is left out, but for the levels of free O, OH and halogen atoms, which are from separate first-order PBE0 runs in our DFT code.", "CCSD(T)": "On restricted Hartree–Fock orbitals with a frozen core, in def2-TZVPP, plus MP2's change on going to def2-QZVPP. It isn't extrapolated to a complete basis. Transition metals' outer s and p shells, and the d shells of Ga to Br and In to I, are correlated in these valence bases with no counterpoise correction, which overbinds their saddles and complexes (by up to 26 kJ/mol, or 39%, in a few tests in MP2).", "thermal_terms": "Ideal gases at 1 bar, of rigid rotors with unscaled harmonic vibrations, each in one conformer. The entropy of modes under about 100 cm⁻¹ is damped by Grimme's formula. All the methods share these terms.", "rates": "Transition-state theory from the free reactants over each saddle, with Eckart's tunnelling. That is in series with their meeting, as hard spheres 5 Å across, and with the products' parting, by detailed balance with such a meeting (or for a single product, with its falling apart at kT/h). They're forward rates, in the limit of high pressure, with any complex in a steady state. An error of 10 kJ/mol changes one eightfold at 300 °C. The shared entropies' error can be tenfold too, and isn't in the spread."}, "known_errors": ["Against measurements on small molecules, ωB97M-V missed three of our five marks. Its reaction enthalpies are off by 7 kJ/mol on average (8%) in 27 cases with no transition metal, which passed, and by 20 (24%) in 14 with one, which missed. Its 16 rates of abstraction are off threefold on average, which passed. Its 12 other rates are off twentyfold, and their changes between like cases by 106%, which missed. The worst are its only two of transition metals: Ti(NMe2)4 with NH3 is ten million times too slow, for no known reason, and Fe(CO)4 with H2, which changes spin, 20,000 times too fast. Its 20 activation energies are off by 7 kJ/mol (42%), which missed. In that order CCSD(T), which lacks that Ti case, is off by 6%, 16%, elevenfold, eightfold and 21%. Four more cases have no calculated rate. Nearly all the rates are of silanes and germanes, and none is of Mo, W, Ru, Rh or Ir, nor of an exchange between centres, a silylation, an addition to an oxo or a transfer of O.", "In 47 random cases with a rate, most of them small, a separate search from other random starts gave one over ten times higher in 1 (2%), by 300,000 times, and over ten times lower in 2.", "DFT refines only the potential's lowest saddle for a stage, unless that fails. "], "molecules": {"Si(CH3)3(N(CH3)2)": {"spin": "singlet", "reacting_bonds": ["Si–C 1.87 Å, order 1.13"], "charges_e": ["Si +0.41"], "dipole_D": 0.31, "symmetry_number": 1}, "HI": {"spin": "singlet", "reacting_bonds": ["H–I 1.61 Å, order 0.99"], "dipole_D": 0.51, "symmetry_number": 1}, "SiI(CH3)2(N(CH3)2)": {"spin": "singlet", "reacting_bonds": ["Si–I 2.47 Å, order 1.05"], "charges_e": ["Si +0.37"], "dipole_D": 2.62, "symmetry_number": 1}, "CH4": {"spin": "singlet", "reacting_bonds": ["H–C 1.10 Å, order 1.00"], "dipole_D": 0.0, "symmetry_number": 12}}, "reaction_enthalpy_at_298_K_kJ_mol": {"ωB97M-V": -107.2, "PW6B95-D3(BJ)": -113.7, "PBE0-D3(BJ)": -112.5, "r²SCAN-D4": -111.7, "CCSD(T)": -111.1, "range": "6.5 kJ/mol, 6% of their mean size", "signs": "agree"}, "of_which_zero_point_kJ_mol": 11.4, "reaction_entropy_at_298_K_J_mol_K": -11.7, "ωB97M-V_reaction_free_energy_at_1_bar_kJ_mol": {"100 °C": -102.7, "200 °C": -101.2, "300 °C": -99.4, "400 °C": -97.5}, "paths": [{"whole_spin": "singlet", "tries": 160, "path": "The lowest found. A lower one may exist.", "stages": [{"saddle_between": "the reactants' complex and the products' complex, by descents on the potential, whose saddle is like this one", "imaginary_mode_cm-1": "678i", "enthalpy_over_the_free_reactants_at_298_K_kJ_mol": {"ωB97M-V": 107.0, "PW6B95-D3(BJ)": 100.7, "PBE0-D3(BJ)": 88.9, "r²SCAN-D4": 88.6, "range": "18.4 kJ/mol, 19% of their mean size", "signs": "agree"}, "of_which_zero_point_kJ_mol": 6.1, "entropy_at_298_K_J_mol_K": -157.5, "parting": ["Si–C 2.09 Å, order 0.67", "H–I 2.06 Å, order 0.50"], "forming": ["Si–I 3.54 Å, order 0.11", "H–C 1.30 Å, order 0.44"], "charge_on_the_first_reactants_atoms_e": 0.37, "structure_Å": "C 0.00 0.00 0.00; H -0.58 -0.47 0.81; H 0.25 -0.79 -0.73; H -0.65 0.73 -0.50; N 1.19 0.64 0.54; C 2.04 -0.29 1.26; H 2.92 0.23 1.68; H 1.49 -0.75 2.10; H 2.41 -1.11 0.62; Si 1.84 2.05 -0.19; C 3.16 2.75 0.89; H 3.30 3.82 0.68; H 4.13 2.26 0.73; H 2.87 2.62 1.95; C 2.72 1.11 -1.84; H 1.77 0.66 -2.15; H 3.32 0.44 -1.21; H 3.30 1.24 -2.77; C 0.46 3.14 -0.77; H -0.36 3.10 -0.03; H 0.07 2.83 -1.75; H 0.82 4.17 -0.87; I 3.51 4.31 -2.34; H 2.91 2.40 -1.84"}]}], "rates": {"°C": [100, 200, 300, 400], "log10_rate_constant_cm3_per_molecule_and_s": {"ωB97M-V": [-29.5, -26.3, -24.2, -22.6], "PW6B95-D3(BJ)": [-28.7, -25.6, -23.6, -22.1], "PBE0-D3(BJ)": [-27.0, -24.3, -22.5, -21.2], "r²SCAN-D4": [-27.0, -24.3, -22.5, -21.2], "range": [2.5, 2.0, 1.7, 1.4]}, "ωB97M-V_log10_chance_per_collision": [-20.0, -16.8, -14.7, -13.2], "ωB97M-V_limited_at_300_°C_by": "a saddle", "ωB97M-V_tunnelling_factor_at_the_highest_saddle": [1.4, 1.2, 1.1, 1.1]}, "run_times": ["search over shapes, conformers and spins, with the learned potential OrbMol-v2, 4 runs (2 to 22 atoms): 7 to 75 s each on 4 vCPUs (AMD EPYC, Intel Xeon).", "ωB97X-D3(BJ) relaxations and vibrations, and single points in four functionals, in PySCF, 2 runs (19 to 22 atoms): 660 to 899 s each on 8 vCPUs (AMD EPYC).", "ωB97X-D3(BJ) relaxations and vibrations, and single points in four functionals, in PySCF, 2 runs (2 to 5 atoms): 11 to 15 s each on 4 vCPUs (AMD EPYC).", "search for a reaction's path, with the learned potential OrbMol-v2, 2 runs (24 atoms): 483 to 845 s each on 16 vCPUs (AMD EPYC, Intel Xeon).", "ωB97X-D3(BJ) saddle search and vibrations, and single points in four functionals, in PySCF (24 atoms): 2,467 s on 8 vCPUs (AMD EPYC).", "CCSD(T) in a triple-zeta basis, and MP2 in that and a quadruple-zeta one, in PySCF, 2 runs (19 to 22 atoms): 2,165 to 3,065 s each on 32 vCPUs (AMD EPYC, Intel Xeon).", "CCSD(T) in a triple-zeta basis, and MP2 in that and a quadruple-zeta one, in PySCF, 2 runs (2 to 5 atoms): 5 to 7 s each on 4 vCPUs (AMD EPYC)."]}